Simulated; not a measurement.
{"formula": "CaAg3In3", "space_group": "Pmmn", "property": "orbital make-up of the electronic states", "method": {"name": "r²SCAN, with Löwdin's projections of the states", "program": "our DFT code", "known_error": "In our tests on 61 crystals, our DFT code and VASP agreed within 0.05 eV on a centre and 1 point on a share nine times in ten, but another choice of orbitals often changes a share by 10 to 60% of itself, and typically moves a centre by 0.1 eV, or by 0.3 for an early metal's d and 0.7 for a metal's p."}, "notes": ["Our DFT code projects the states on free atoms' orbitals, made orthogonal by Löwdin's method, and our own script averages over energy, so counts and shares are approximate.", "A shell's centre is the mean energy of the middle 80% of its filled states, over all its element's atoms, and its marks are the means around their 10% and 90% points. Its count includes its share of the bonds, so a formally empty shell has one too.", "Energies are from the Fermi level, and states are counted down to −12 eV, or −17 for In 5s and In 5p. A shell may have gaps between its marks, so its centre is a mean and needn't be a level. Weight in a distant band can pull a mark far out, and the centre too.", "Densities of states are of both spins, and are converged to about 5%, except beside narrow peaks and in dips. Those at the Fermi level are averaged over about 0.1 eV, so beside a steep edge they take in its tail.", "The rest of the states lies in shells that aren't named, such as most elements' outer s, or in no orbital, as between the atoms. Most metals' empty p shells aren't projected on, so their neighbours' counts and shares take in part of that weight.", "The empty d shell of Ca is projected on for the shares, and not for the counts.", "The d shell of Ca is wide enough to take in part of the neighbours' states, so its weight at the Fermi level can be too high.", "These states are calculated without spin–orbit coupling, which would split In 5p."], "values": {"filled_shells": {"Ag 4d": {"electrons_per_atom": 9.8, "centre_eV": -5.25, "lower_mark_eV": -6.1, "upper_mark_eV": -4.3}, "In 5s": {"electrons_per_atom": 1.3, "centre_eV": -5.53, "lower_mark_eV": -8.3, "upper_mark_eV": -1.4}, "In 5p": {"electrons_per_atom": 2.4, "centre_eV": -2.82, "lower_mark_eV": -6.6, "upper_mark_eV": -0.5}}, "states_at_the_fermi_level_per_eV_per_atom": 0.29, "mean_states_per_eV_per_atom_in_ranges_from_the_fermi_level": {"−1.5 to 0 eV": 0.39, "−0.3 to 0 eV": 0.32, "0 to 0.3 eV": 0.29, "0 to 1.5 eV": 0.32}, "shares_at_the_fermi_level_percent": {"In 5p": 53, "Ca 3d": 15, "In 5s": 11, "Ag 4d": 6, "the rest": 15}, "states_at_the_fermi_level_per_eV_per_atom_of_its_element": {"Ca 3d": 0.3, "Ag 4d": 0.042, "In 5s": 0.072, "In 5p": 0.36}}, "structure": {"origin_choice": 2, "cell": {"a": 4.611, "b": 7.666, "c": 9.134}, "sites": [["Ca", "2a", 0.25, 0.25, 0.2437], ["Ag", "2b", 0.25, 0.75, 0.4539], ["Ag", "4e", 0.25, 0.0294, 0.9193], ["In", "2b", 0.25, 0.75, 0.1326], ["In", "4e", 0.25, 0.0519, 0.6196]], "relaxed_in": "r²SCAN", "starting_structure": "a guess, made by putting other elements into a structure that a learned potential had relaxed, and scaling its cell"}, "ground_state": {"method": "r²SCAN", "program": "our DFT code", "energy_above_hull_meV_per_atom": 48, "magnetic_order": "none"}, "notes_on_the_results": {"notes": ["Within 1.5 eV of the Fermi level the density of states, per eV and atom and averaged over about 0.1 eV, is highest (0.43) at −0.45 eV. Within 1.5 eV of the Fermi level it is lowest (0.29) at the upper end of that range."]}, "run_times": {"this_property": ["Our DFT code, r²SCAN single point with density of states, 2 runs (14 atoms, 160 k-points, 1,008-point k-mesh for the density of states): 66 to 86 s each on 16 vCPUs (Intel Xeon).", "Of these, the runs added for the analysis of the shells (methods run: r²SCAN) used 23 vCPU-minutes.", "Of these, the runs added for the analysis of the Fermi level (methods run: r²SCAN) used 18 vCPU-minutes.", "A calculation may also rest on runs that weren't added for it."]}}